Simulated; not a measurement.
{"formula": "Ba3SmRhO6", "space_group": "R-3c", "property": "effective masses", "method": {"name": "r²SCAN without spin–orbit coupling or phonons, as the bare bands' conductivity masses, averaged over each edge's carriers at 300 K", "program": "Our DFT code and BoltzTraP2 26.3.1"}, "notes": ["A carrier's mass is the harmonic mean over directions.", "The distance to the next band is the least at one k-point, among the states within 0.1 eV of the edge.", "Real 4f levels, which are left out, can lie within the gap, and then take the place of a band edge.", "Coordinates of k are in the reciprocal axes of the conventional cell.", "The remaining notes are on the crystal's structure and ground state.", "Sm is calculated as trivalent, with its 4f electrons held in the core, so their moment and levels are left out. Its PAW file is pslibrary's, regenerated with an added f projector that was set by agreement with VASP.", "Sm's empty 4f level may really lie below the conduction band, and narrow the gap.", "The gap in r²SCAN is usually too narrow, unless a real 4f level lies inside it."], "caution": "Some of these results are doubtful; see the notes after them.", "structure": {"cell": {"a": 10.331, "c": 11.695}, "sites": [["Ba", "18e", 0.3678, 0, 0.25], ["Sm", "6a", 0, 0, 0.25], ["Rh", "6b", 0, 0, 0], ["O", "36f", 0.0187, 0.1706, 0.3894]], "relaxed_in": "r²SCAN", "starting_structure": "a guess, made by putting other elements into another crystal's structure, and relaxing or resizing it with learned potentials"}, "values": {"electron_mass_mₑ": 2.3, "electron_masses_by_direction_mₑ": {"in the ab plane": 3.6, "along c": 1.4}, "electron_density_of_states_mass_mₑ": 7.3, "effective_density_of_conduction_states_at_300_K_per_cm3": 5e+20, "conduction_bottom_at": "near k = (0.43, 0, 0.17)", "distance_to_the_next_conduction_band_eV": 0.0, "hole_mass_mₑ": 6.5, "hole_masses_by_direction_mₑ": {"in the ab plane": 7.0, "along c": 5.7}, "hole_density_of_states_mass_mₑ": 12, "effective_density_of_valence_states_at_300_K_per_cm3": 1e+21, "valence_top_at": "zone-boundary point k = (0.5, 0.5, 0)", "distance_to_the_next_valence_band_eV": 0.0}, "ground_state": {"method": "r²SCAN", "program": "our DFT code", "energy_above_hull_meV_per_atom": 0, "magnetic_order_without_4f_moments": "none"}, "notes_on_the_results": {"notes": ["HSE06 puts the conduction bottom near k = (0.25, 0.25, 0), so the electrons' masses may differ from these.", "HSE06 puts the valence top at Γ, so the holes' masses may differ from these."], "on_the_method": {"known_error": "We have no test on bands as narrow as its holes', whose masses depend strongly on the functional, and whose real carriers often hop as small polarons."}}, "run_times": {"this_property": ["Our DFT code, r²SCAN single point with band energies, 5 runs (22 atoms, 32 k-points): from 7 s (bands at 26 k-points) to 51 s (bands at 170 k-points) on 16 vCPUs (Intel Xeon), summing to 2.9 min.", "Our DFT code, r²SCAN single point with band energies (22 atoms, 32 k-points, bands at 1 k-point): 16 s on 4 vCPUs (Intel Xeon).", "BoltzTraP2, band interpolation and Boltzmann transport (22 atoms, 11 bands, 416 irreducible k-points): 6 s on 4 vCPUs (AMD EPYC).", "Together these used 48 vCPU-minutes."]}}